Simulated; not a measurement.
{"material": "Pnma CoB(210) on Aem2 Bi₂TeO₅(100)", "family": "metals on semiconductors and insulators", "design": {"substrate": "Bi2TeO5", "film": "CoB", "fit": 1}, "method": "One abrupt interface between two stoichiometric slabs in vacuum, at 0 K, with the film strained to the substrate. Indices are on the axes of each space group's standard setting. Each crystal was relaxed beforehand in r²SCAN+rVV10 in VASP. The learned potential PET-MAD ranked its faces and endings, and with D3 chose the arrangement, and but for magnetic metals and some other magnets set the film's thinning and inner displacements and each slab's far face, which DFT holds as they are. r²SCAN+rVV10 in our DFT code (PAW, 480 eV, dipole correction) relaxed up to 6 Å on each side of the interface, and the same atoms of each slab alone, for up to three pairs of endings. The values are those of the pair with the highest work of separation less the cost of its two cuts, which is the potential's less what the bare slabs gain in DFT. Band edges are those of the unstrained bulk crystals in HSE06, plus any spin–orbit shift from r²SCAN in VASP, lined up by the atoms' potentials in each slab's middle, and followed to the interface along any field there.", "check_against_measurements": {"summary": "The barriers were compared with published measurements on 249 pairs, whatever face was measured and with a pair's two barriers related by its measured gap, and were 0.45 eV off for electrons and 0.53 for holes (root mean square), with the largest misses on wide gaps. Their differences between two substrates under one metal beat predicting none, though for electrons only narrowly without the gaps of over 5 eV, but those between two metals on one substrate didn't: they were 0.44 eV off against 0.38, though 70% of those measured at 0.2 eV or more had the right sign. The works were compared with those of 62 pairs, mostly from liquid drops on ceramics or glass and then raised by 28% (the median by which the solid metals' calculated surface energies exceed their liquids' measured surface tensions), and were 0.76 J/m² too high on average, most of all on nitrides, SiC and diamond, and their differences were worse than predicting none (1.04 against 0.54 J/m²). The dipole is unchecked. Where two metals' barriers were calculated to differ by 0.65 eV or more, the measured difference was typically a third of that, so a ranking of metals is the calculation's, and may not hold in real contacts. The 25 electron barriers that were calculated at 0.6 eV or less, with 1.5 eV or more for holes, were 0.5 eV too low on average. About a fifth of the library was added after this comparison: most of its magnets, ordered alloys and semimetals, every crystal of over 24 atoms, and those with Pr, Nd or a noble gas. Eleven electron barriers with those metals, seven of them Cr's, were then 0.77 eV off, or 0.43 without Cr on BN, which was 2.2 eV too low. Three more were stopped unfinished.", "properties": {"electron barrier": {"bar": "missed, with an error in a change of substrate of 0.63 eV, against a bar of 0.40 and 1.31 for predicting no change", "least_change_taken_as_resolved": "0.65 eV"}, "hole barrier": {"bar": "missed, with an error in a change of substrate of 0.80 eV, against a bar of 0.40 and 1.71 for predicting no change", "least_change_taken_as_resolved": "0.8 eV"}}, "failed": {"a barrier's change between two metals on one substrate": "an error of 0.44 eV, against a bar of 0.40 and 0.38 for predicting no change", "work of separation": "an error in a change of 1.04 J/m², against a bar of 0.45 and 0.54 for predicting no change"}}, "known_limit": "Against measurements of liquid metals on crystals with a gap, this method's works of separation did worse than predicting no change. They are those of ideal, clean faces, and can be many times the measured ones, above all on diamond, SiC and nitrides. Our DFT code often warns that a k-mesh, which is shifted off Γ, lacks the crystal's symmetry. For 107 bulk crystals with that warning, the HSE06 gaps were within 0.1 eV of VASP's. Its effect on the slabs is untested.", "warnings": ["Only those faces of Bi₂TeO₅ that have small cells were tried, so it may have one of lower energy.", "Nothing tests how far the two crystals would react in time, or whether this interface could be grown. Other faces, endings or oxygen contents can give very different values."], "caution": "Some of these results are doubtful; see the notes after them.", "substrate": {"formula": "Bi2TeO5", "space_group": "Aem2", "lattice_lengths_A": [11.521, 16.439, 5.494], "face": "(100)", "cells_in_the_ending": 1, "outer_planes_before_relaxing": "O₂, BiTe₂ at 0.7 Å, O₂ at 1.6 Å, O₂ at 2.3 Å", "on_the_relaxed_bare_face": "each element's outermost atom lies at a depth of 0.0 Å for O, 0.6 Å for Bi and 0.7 Å for Te", "hse06_gap_eV": 3.09, "r2scan_rvv10_gap_without_spin_orbit_coupling_eV": 2.47, "spin_orbit_coupling_included": true, "bare_ionisation_energy_eV": 6.16, "bare_electron_affinity_eV": 3.07}, "film": {"formula": "CoB", "space_group": "Pnma", "lattice_lengths_A": [5.106, 3.041, 3.88], "face": "(210)", "cells_in_the_ending": 1, "outer_planes_before_relaxing": "Co₂B₂, Co₂B₂ at 0.6 Å, Co₂B₂ at 2.0 Å, Co₂B₂ at 2.6 Å", "on_the_relaxed_bare_face": "each element's outermost atom lies at a depth of 0.0 Å for B and 0.2 Å for Co", "note": "The lattice lengths are the unstrained crystal's, and the bare levels the strained film's.", "bare_work_function_eV": 5.41}, "fit": "3 cells of CoB(210) on 2 of Bi₂TeO₅(100), with [1-2-1] along [011], in 90.3 Å² and 272 atoms; the film is strained by +0.0% and −2.3% in the plane and +1.0% along its normal", "values": {"electron_barrier_eV": 0.72, "hole_barrier_eV": 2.37, "work_of_separation_J_per_m2": 0.88, "shortest_distance_across_A": 1.45, "interface_dipole_eV": 1.62}, "standard_errors": {}, "definitions": {"electron_barrier_eV": "The substrate's conduction edge less the Fermi level.", "hole_barrier_eV": "The Fermi level less the substrate's valence edge.", "work_of_separation_J_per_m2": "The energy to part the interface into two relaxed slabs, with the film still strained.", "shortest_distance_across_A": "The shortest distance between an atom of the substrate and one of the film.", "interface_dipole_eV": "How far joining raises the film's levels against the substrate's, from where a common vacuum level puts them."}, "search": ["the learned potential PET-MAD, with D3's dispersion, relaxed 32 placings, and has a work of separation of 0.99 J/m² for this one", "Bi₂TeO₅ ends, before relaxing and in one cell of its face, in O₂, BiTe₂ at 0.7 Å, O₂ at 1.6 Å, O₂ at 2.3 Å", "CoB ends, before relaxing and in one cell of its face, in Co₂B₂, Co₂B₂ at 0.6 Å, Co₂B₂ at 2.0 Å, Co₂B₂ at 2.6 Å"], "other_endings": [], "bonding": "shortest distance across 1.45 Å (B–O, the film's atom first); contacts within 1.17 times their covalent radii and 0.7 Å of both atoms' shortest: B–O 2.2 per nm² at 1.45–1.46 Å, Co–O 2.2 per nm² at 2.01–2.10 Å, Co–Te 1.1 per nm² at 2.37 Å, Co–Bi 2.2 per nm² at 2.75–3.15 Å", "structure": {"cell_A": [[-2.747, 8.22, 0.0], [-10.989, 0.0, 0.0], [0.0, 0.0, 48.0]], "symbols": "O O Bi Te Te O O O O O Bi Bi Bi O O O O O O Bi Bi Bi O O O O O Te Te Bi O O O O Bi Te Te O O O O O Bi Bi Bi O O O O O O Bi Bi Bi O O O O O Te Te Bi O O O O Bi Te Te O O O O O Bi Bi Bi O O O O O O Bi Bi Bi O O O O O Te Te Bi O O O O Bi Te Te O O O O O Bi Bi Bi O O O O O O Bi Bi Bi O O O O O Te Te Bi O O B B Co Co Co Co B B B B Co Co Co Co B B B B Co Co Co Co B B B B Co Co Co Co B B B B Co Co Co Co B B B B Co Co Co Co B B B B Co Co Co Co B B B B Co Co Co Co B B B B Co Co Co Co B B B B Co Co Co Co B B B B Co Co Co Co B B B B Co Co Co Co B B B B Co Co Co Co B B B B Co Co Co Co B B B B Co Co Co Co B B B B Co Co Co Co B B B B Co Co Co Co B B B B Co Co Co Co B B", "substrate_atoms": 128, "positions_from_the_learned_potential_A": [[-9.38, 5.81, 7.12], [-3.9, 2.39, 7.12], [-10.75, 4.11, 7.7], [-2.52, 6.9, 7.81], [-2.52, 1.32, 7.81], [-12.4, 5.64, 8.66], [-1.43, 2.6, 8.66], [-8.87, 7.55, 9.34], [-3.37, 0.67, 9.35], [-10.09, 4.1, 9.64], [-2.66, 4.11, 10.68], [-10.76, 6.83, 10.8], [-10.76, 1.39, 10.8], [-9.22, 5.58, 11.86], [-3.72, 2.64, 11.86], [-1.4, 0.0, 12.06], [-4.14, 0.0, 12.06], [-0.98, 2.64, 12.27], [-11.97, 5.58, 12.27], [-2.52, 1.4, 13.33], [-2.52, 6.82, 13.33], [-10.91, 4.11, 13.45], [-1.86, 4.11, 14.47], [-0.62, 0.73, 14.8], [-11.61, 7.49, 14.8], [-4.17, 2.61, 15.48], [-9.67, 5.61, 15.48], [-10.71, 1.31, 16.32], [-10.71, 6.91, 16.32], [-2.59, 4.11, 16.4], [-1.07, 2.39, 17.07], [-12.06, 5.83, 17.07], [-9.31, 5.83, 18.58], [-3.82, 2.39, 18.58], [-10.83, 4.11, 19.25], [-2.47, 6.91, 19.33], [-2.47, 1.31, 19.33], [-12.41, 5.61, 20.17], [-1.42, 2.61, 20.17], [-8.86, 7.49, 20.85], [-3.37, 0.73, 20.85], [-10.1, 4.11, 21.18], [-2.67, 4.11, 22.2], [-10.76, 6.82, 22.32], [-10.76, 1.4, 22.32], [-9.22, 5.58, 23.38], [-3.72, 2.64, 23.38], [-1.4, 0.0, 23.59], [-4.14, 0.0, 23.59], [-0.95, 2.63, 23.9], [-12.01, 5.51, 23.67], [-2.57, 1.39, 24.77], [-2.49, 6.73, 24.85], [-11.13, 4.19, 25.11], [-2.18, 4.47, 25.81], [-0.34, 0.02, 26.97], [-11.32, 6.89, 25.98], [-4.28, 2.62, 26.95], [-9.3, 5.68, 27.27], [-10.86, 1.44, 28.16], [-10.68, 6.89, 27.75], [-2.71, 4.12, 27.86], [-1.13, 2.59, 27.36], [-11.86, 5.57, 28.49], [-3.88, 5.81, 7.12], [-9.39, 2.39, 7.12], [-5.25, 4.11, 7.7], [-8.01, 6.9, 7.81], [-8.02, 1.32, 7.81], [-6.91, 5.64, 8.66], [-6.93, 2.6, 8.66], [-3.37, 7.55, 9.34], [-8.87, 0.67, 9.35], [-4.6, 4.1, 9.64], [-8.16, 4.11, 10.68], [-5.27, 6.83, 10.8], [-5.26, 1.39, 10.8], [-3.72, 5.58, 11.86], [-9.22, 2.64, 11.86], [-6.89, 0.0, 12.06], [-9.64, 0.0, 12.06], [-6.47, 2.64, 12.27], [-6.47, 5.58, 12.27], [-8.01, 1.4, 13.33], [-8.01, 6.82, 13.33], [-5.42, 4.11, 13.45], [-7.36, 4.11, 14.47], [-6.12, 0.73, 14.8], [-6.12, 7.49, 14.8], [-9.67, 2.61, 15.48], [-4.17, 5.61, 15.48], [-5.22, 1.31, 16.32], [-5.22, 6.91, 16.32], [-8.09, 4.11, 16.4], [-6.56, 2.39, 17.07], [-6.56, 5.83, 17.07], [-3.82, 5.83, 18.58], [-9.31, 2.39, 18.58], [-5.34, 4.11, 19.25], [-7.96, 6.91, 19.33], [-7.96, 1.31, 19.33], [-6.92, 5.61, 20.17], [-6.92, 2.61, 20.17], [-3.37, 7.49, 20.85], [-8.86, 0.73, 20.85], [-4.61, 4.11, 21.18], [-8.16, 4.11, 22.2], [-5.26, 6.82, 22.32], [-5.26, 1.4, 22.32], [-3.72, 5.58, 23.38], [-9.22, 2.64, 23.38], [-6.89, 0.0, 23.59], [-9.64, 0.0, 23.59], [-6.46, 2.61, 23.82], [-6.48, 5.59, 23.84], [-8.04, 1.41, 24.82], [-8.08, 6.82, 24.82], [-5.45, 4.1, 25.03], [-7.34, 3.93, 26.06], [-6.17, 0.58, 26.41], [-6.16, 7.8, 26.56], [-9.37, 2.26, 27.33], [-4.53, 5.62, 27.13], [-5.05, 1.1, 27.81], [-4.99, 7.23, 27.94], [-8.06, 4.0, 28.02], [-6.56, 2.14, 28.65], [-6.72, 6.39, 28.98], [-10.89, 2.14, 40.88], [-2.02, 5.5, 40.88], [-11.58, 4.09, 40.65], [-9.47, 0.72, 40.65], [-0.98, 0.44, 40.33], [-3.07, 3.85, 40.33], [-1.6, 2.39, 40.39], [-5.01, 4.47, 40.39], [-1.52, 3.67, 38.97], [-9.05, 1.64, 38.97], [-2.13, 5.67, 38.8], [-11.05, 2.25, 38.8], [-2.54, 1.99, 38.37], [-12.86, 8.14, 38.37], [-3.16, 3.96, 38.27], [-1.09, 0.54, 38.27], [-3.1, 5.27, 36.99], [-10.65, 3.22, 37.0], [-9.2, 1.77, 36.86], [-1.65, 3.82, 36.86], [-4.15, 3.57, 36.44], [-0.69, 1.52, 36.44], [-10.22, 0.06, 36.28], [-2.69, 2.11, 36.28], [-10.21, 1.39, 35.04], [-12.25, 4.83, 35.04], [-10.79, 3.36, 34.88], [-3.25, 5.42, 34.88], [-3.0, 7.91, 34.45], [-2.3, 3.12, 34.46], [-0.84, 1.66, 34.32], [-4.28, 3.71, 34.33], [-11.78, 2.97, 33.06], [-2.85, 6.41, 33.05], [-12.38, 4.94, 32.89], [-10.33, 1.51, 32.9], [-1.82, 1.27, 32.53], [-3.88, 4.7, 32.53], [-2.44, 3.25, 32.36], [-3.11, 8.06, 32.31], [-2.36, 4.56, 30.98], [-9.9, 2.49, 31.0], [-2.97, 6.53, 30.99], [-11.88, 3.1, 31.03], [-3.38, 2.86, 30.65], [-10.96, 0.82, 30.44], [-4.06, 4.8, 30.47], [-1.99, 1.45, 30.48], [-5.39, 7.62, 40.88], [-4.77, 2.76, 40.88], [-3.34, 1.35, 40.65], [-3.97, 6.19, 40.65], [-6.48, 5.92, 40.33], [-5.81, 1.11, 40.33], [-7.1, 7.87, 40.39], [-7.76, 1.73, 40.39], [-4.27, 0.93, 38.97], [-3.56, 7.12, 38.97], [-4.88, 2.93, 38.8], [-5.55, 7.73, 38.8], [-8.03, 7.47, 38.37], [-4.62, 5.4, 38.37], [-5.91, 1.22, 38.27], [-6.59, 6.02, 38.27], [-5.85, 2.53, 36.99], [-2.41, 0.48, 37.0], [-3.7, 7.25, 36.86], [-4.39, 1.08, 36.86], [-6.89, 0.83, 36.44], [-6.19, 7.0, 36.44], [-4.73, 5.54, 36.28], [-8.18, 7.59, 36.28], [-4.71, 6.87, 35.04], [-4.0, 2.09, 35.04], [-2.55, 0.62, 34.88], [-6.0, 2.68, 34.88], [-5.73, 5.17, 34.47], [-5.05, 0.37, 34.47], [-6.34, 7.13, 34.31], [-7.03, 0.97, 34.31], [-3.55, 0.23, 33.06], [-5.59, 3.66, 33.07], [-4.16, 2.2, 32.95], [-4.83, 7.01, 32.91], [-7.33, 6.74, 32.49], [-6.65, 1.93, 32.51], [-5.2, 0.5, 32.35], [-5.88, 5.31, 32.38], [-5.12, 1.79, 31.01], [-4.43, 7.98, 31.0], [-5.7, 3.75, 31.05], [-3.63, 0.37, 31.03], [-6.08, 0.05, 30.65], [-5.49, 6.22, 30.62], [-6.74, 2.03, 30.08], [-7.42, 6.88, 30.13], [-8.14, 4.88, 40.88], [-7.51, 0.02, 40.88], [-8.83, 6.83, 40.65], [-6.72, 3.46, 40.65], [-9.23, 3.18, 40.33], [-11.31, 6.59, 40.33], [-9.85, 5.13, 40.39], [-13.26, 7.21, 40.39], [-9.76, 6.41, 38.97], [-6.3, 4.38, 38.97], [-7.62, 0.19, 38.8], [-8.3, 4.99, 38.8], [-10.78, 4.73, 38.37], [-7.37, 2.66, 38.37], [-11.4, 6.7, 38.27], [-9.34, 3.28, 38.27], [-11.34, 8.01, 36.99], [-7.9, 5.96, 37.0], [-6.45, 4.51, 36.86], [-9.89, 6.56, 36.86], [-12.39, 6.31, 36.44], [-8.94, 4.26, 36.44], [-7.48, 2.8, 36.28], [-10.93, 4.85, 36.28], [-7.46, 4.13, 35.04], [-9.5, 7.57, 35.04], [-8.04, 6.1, 34.88], [-11.49, 8.16, 34.88], [-8.5, 2.42, 34.46], [-10.55, 5.85, 34.46], [-9.09, 4.41, 34.33], [-12.53, 6.44, 34.32], [-9.04, 5.71, 33.05], [-8.35, 0.9, 33.05], [-9.64, 7.67, 32.95], [-7.56, 4.25, 32.97], [-10.05, 4.0, 32.55], [-12.11, 7.41, 32.53], [-10.68, 5.97, 32.31], [-8.61, 2.54, 32.36], [-10.59, 7.27, 30.97], [-7.19, 5.18, 31.12], [-8.45, 1.0, 30.99], [-9.14, 5.81, 30.98], [-11.66, 5.59, 30.46], [-8.2, 3.49, 30.68], [-12.29, 7.57, 30.51], [-10.17, 4.17, 30.51]], "relaxed_positions_A": [[-9.38, 5.81, 7.12], [-3.9, 2.39, 7.12], [-10.75, 4.11, 7.7], [-2.52, 6.9, 7.81], [-2.52, 1.32, 7.81], [-12.4, 5.64, 8.66], [-1.43, 2.6, 8.66], [-8.87, 7.55, 9.34], [-3.37, 0.67, 9.35], [-10.09, 4.1, 9.64], [-2.66, 4.11, 10.68], [-10.76, 6.83, 10.8], [-10.76, 1.39, 10.8], [-9.22, 5.58, 11.86], [-3.72, 2.64, 11.86], [-1.4, 0.0, 12.06], [-4.14, 0.0, 12.06], [-0.98, 2.64, 12.27], [-11.97, 5.58, 12.27], [-2.52, 1.4, 13.33], [-2.52, 6.82, 13.33], [-10.91, 4.11, 13.45], [-1.86, 4.11, 14.47], [-0.62, 0.73, 14.8], [-11.61, 7.49, 14.8], [-4.17, 2.61, 15.48], [-9.67, 5.61, 15.48], [-10.71, 1.31, 16.32], [-10.71, 6.91, 16.32], [-2.59, 4.11, 16.4], [-1.07, 2.39, 17.07], [-12.06, 5.83, 17.07], [-9.31, 5.83, 18.58], [-3.82, 2.39, 18.58], [-10.83, 4.11, 19.25], [-2.47, 6.91, 19.33], [-2.47, 1.31, 19.33], [-12.41, 5.61, 20.17], [-1.42, 2.61, 20.17], [-8.86, 7.49, 20.85], [-3.37, 0.73, 20.85], [-10.1, 4.11, 21.18], [-2.67, 4.11, 22.2], [-10.76, 6.82, 22.32], [-10.76, 1.4, 22.32], [-9.22, 5.58, 23.38], [-3.72, 2.64, 23.38], [-1.4, 0.0, 23.59], [-4.14, 0.0, 23.59], [-0.95, 2.62, 23.88], [-12.02, 5.49, 23.64], [-2.57, 1.39, 24.77], [-2.48, 6.73, 24.85], [-11.12, 4.2, 25.08], [-2.17, 4.45, 25.78], [-0.07, 0.01, 26.98], [-11.27, 6.79, 25.89], [-4.3, 2.59, 26.95], [-9.27, 5.73, 27.29], [-10.86, 1.45, 28.16], [-10.72, 6.87, 27.68], [-2.69, 4.07, 27.83], [-1.2, 2.46, 27.3], [-11.85, 5.53, 28.43], [-3.88, 5.81, 7.12], [-9.39, 2.39, 7.12], [-5.25, 4.11, 7.7], [-8.01, 6.9, 7.81], [-8.02, 1.32, 7.81], [-6.91, 5.64, 8.66], [-6.93, 2.6, 8.66], [-3.37, 7.55, 9.34], [-8.87, 0.67, 9.35], [-4.6, 4.1, 9.64], [-8.16, 4.11, 10.68], [-5.27, 6.83, 10.8], [-5.26, 1.39, 10.8], [-3.72, 5.58, 11.86], [-9.22, 2.64, 11.86], [-6.89, 0.0, 12.06], [-9.64, 0.0, 12.06], [-6.47, 2.64, 12.27], [-6.47, 5.58, 12.27], [-8.01, 1.4, 13.33], [-8.01, 6.82, 13.33], [-5.42, 4.11, 13.45], [-7.36, 4.11, 14.47], [-6.12, 0.73, 14.8], [-6.12, 7.49, 14.8], [-9.67, 2.61, 15.48], [-4.17, 5.61, 15.48], [-5.22, 1.31, 16.32], [-5.22, 6.91, 16.32], [-8.09, 4.11, 16.4], [-6.56, 2.39, 17.07], [-6.56, 5.83, 17.07], [-3.82, 5.83, 18.58], [-9.31, 2.39, 18.58], [-5.34, 4.11, 19.25], [-7.96, 6.91, 19.33], [-7.96, 1.31, 19.33], [-6.92, 5.61, 20.17], [-6.92, 2.61, 20.17], [-3.37, 7.49, 20.85], [-8.86, 0.73, 20.85], [-4.61, 4.11, 21.18], [-8.16, 4.11, 22.2], [-5.26, 6.82, 22.32], [-5.26, 1.4, 22.32], [-3.72, 5.58, 23.38], [-9.22, 2.64, 23.38], [-6.89, 0.0, 23.59], [-9.64, 0.0, 23.59], [-6.47, 2.61, 23.81], [-6.48, 5.59, 23.82], [-8.04, 1.42, 24.82], [-8.07, 6.81, 24.82], [-5.46, 4.11, 25.03], [-7.36, 3.93, 26.01], [-6.18, 0.6, 26.36], [-6.14, 7.68, 26.47], [-9.44, 2.39, 27.33], [-4.55, 5.54, 27.17], [-5.09, 1.09, 27.79], [-5.06, 7.16, 27.93], [-8.05, 4.02, 28.01], [-6.57, 2.11, 28.64], [-6.76, 6.44, 28.93], [-10.84, 2.11, 40.9], [-1.98, 5.47, 40.89], [-11.53, 4.06, 40.66], [-9.42, 0.69, 40.66], [-0.94, 0.42, 40.34], [-3.02, 3.82, 40.34], [-1.56, 2.36, 40.4], [-4.97, 4.44, 40.4], [-1.47, 3.65, 38.98], [-9.01, 1.61, 38.98], [-2.08, 5.64, 38.81], [-11.0, 2.23, 38.82], [-2.49, 1.97, 38.38], [-12.81, 8.11, 38.38], [-3.12, 3.93, 38.28], [-1.05, 0.52, 38.28], [-3.06, 5.24, 37.01], [-10.6, 3.2, 37.01], [-9.15, 1.74, 36.87], [-1.6, 3.79, 36.87], [-4.1, 3.55, 36.45], [-0.65, 1.49, 36.45], [-10.18, 0.04, 36.29], [-2.64, 2.08, 36.3], [-10.16, 1.36, 35.05], [-12.2, 4.8, 35.05], [-10.75, 3.33, 34.89], [-3.21, 5.39, 34.89], [-2.96, 7.9, 34.47], [-2.27, 3.1, 34.48], [-0.8, 1.65, 34.33], [-4.25, 3.69, 34.34], [-11.75, 2.98, 33.08], [-2.84, 6.4, 33.07], [-12.36, 4.94, 32.87], [-10.3, 1.51, 32.89], [-1.8, 1.29, 32.53], [-3.88, 4.68, 32.53], [-2.42, 3.26, 32.37], [-3.1, 8.06, 32.32], [-2.36, 4.59, 30.98], [-9.91, 2.5, 30.97], [-2.98, 6.55, 30.99], [-11.88, 3.13, 31.01], [-3.39, 2.9, 30.66], [-10.97, 0.85, 30.44], [-4.07, 4.84, 30.49], [-1.98, 1.48, 30.47], [-5.35, 7.59, 40.9], [-4.72, 2.73, 40.89], [-3.29, 1.32, 40.66], [-3.93, 6.17, 40.66], [-6.43, 5.9, 40.34], [-5.77, 1.08, 40.34], [-7.05, 7.84, 40.4], [-7.72, 1.7, 40.4], [-4.22, 0.91, 38.98], [-3.51, 7.09, 38.98], [-4.83, 2.9, 38.81], [-5.51, 7.71, 38.82], [-7.99, 7.45, 38.38], [-4.57, 5.37, 38.38], [-5.86, 1.19, 38.28], [-6.54, 5.99, 38.28], [-5.8, 2.5, 37.01], [-2.36, 0.46, 37.01], [-3.66, 7.22, 36.87], [-4.35, 1.05, 36.87], [-6.85, 0.81, 36.45], [-6.14, 6.97, 36.45], [-4.68, 5.52, 36.29], [-8.14, 7.56, 36.3], [-4.67, 6.84, 35.05], [-3.96, 2.06, 35.05], [-2.5, 0.59, 34.89], [-5.96, 2.65, 34.89], [-5.7, 5.16, 34.49], [-5.02, 0.35, 34.49], [-6.3, 7.12, 34.31], [-7.0, 0.95, 34.32], [-3.51, 0.24, 33.07], [-5.59, 3.64, 33.07], [-4.15, 2.19, 32.95], [-4.79, 7.01, 32.9], [-7.29, 6.77, 32.48], [-6.64, 1.94, 32.49], [-5.18, 0.53, 32.37], [-5.86, 5.31, 32.38], [-5.11, 1.82, 31.0], [-4.42, 8.01, 30.98], [-5.7, 3.78, 31.02], [-3.64, 0.39, 30.99], [-6.1, 0.1, 30.68], [-5.49, 6.27, 30.59], [-6.75, 2.04, 30.08], [-7.44, 6.9, 30.13], [-8.09, 4.85, 40.9], [-7.47, -0.01, 40.89], [-8.79, 6.8, 40.66], [-6.67, 3.43, 40.66], [-9.18, 3.16, 40.34], [-11.26, 6.56, 40.34], [-9.8, 5.1, 40.4], [-13.21, 7.18, 40.4], [-9.72, 6.39, 38.98], [-6.26, 4.35, 38.98], [-7.58, 0.16, 38.81], [-8.26, 4.97, 38.82], [-10.74, 4.71, 38.38], [-7.32, 2.63, 38.38], [-11.36, 6.67, 38.28], [-9.29, 3.25, 38.28], [-11.3, 7.98, 37.01], [-7.86, 5.94, 37.01], [-6.4, 4.48, 36.87], [-9.84, 6.53, 36.87], [-12.34, 6.29, 36.45], [-8.89, 4.23, 36.45], [-7.43, 2.78, 36.29], [-10.88, 4.82, 36.3], [-7.42, 4.1, 35.05], [-9.45, 7.54, 35.05], [-8.0, 6.07, 34.89], [-11.45, 8.13, 34.89], [-8.46, 2.41, 34.48], [-10.52, 5.83, 34.48], [-9.05, 4.39, 34.34], [-12.5, 6.42, 34.32], [-9.01, 5.72, 33.06], [-8.34, 0.9, 33.06], [-9.63, 7.66, 32.95], [-7.54, 4.27, 32.97], [-10.02, 4.01, 32.55], [-12.11, 7.4, 32.52], [-10.65, 5.97, 32.3], [-8.61, 2.54, 32.37], [-10.59, 7.3, 30.97], [-7.19, 5.2, 31.11], [-8.45, 1.02, 30.98], [-9.13, 5.83, 30.96], [-11.69, 5.64, 30.43], [-8.21, 3.51, 30.71], [-12.31, 7.6, 30.5], [-10.16, 4.2, 30.51]], "largest_force_eV_per_A": 0.074}, "notes_on_the_results": {"warnings": ["The joined cell has rearranged, moving an atom of O in Bi₂TeO₅ by 1.3 Å, and another search could end elsewhere."]}, "run_times": ["structure search with the learned potential PET-MAD and D3 (272 atoms): 695 s on 16 vCPUs (Intel Xeon).", "r²SCAN+rVV10 potentials and edges of a bulk crystal in our DFT code (32 atoms): 11 s on 16 vCPUs (AMD EPYC).", "HSE06 band edges of a bulk crystal in our DFT code (32 atoms): 25 s on 60 vCPUs (AMD EPYC).", "r²SCAN+rVV10 relaxation of a slab in our DFT code, 3 runs (128 to 272 atoms): 94 to 738 s each on 16 vCPUs (AMD EPYC, Intel Xeon).", "r²SCAN+rVV10 single point of a slab in our DFT code (272 atoms): 769 s on 60 vCPUs (Intel Xeon).", "r²SCAN+rVV10 single point of a slab in our DFT code, 2 runs (128 to 144 atoms): 177 to 276 s each on 16 vCPUs (AMD EPYC, Intel Xeon)."]}